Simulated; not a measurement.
{"reaction": "Ti(NH2)3F + NH3 → Ti(NH2)4 + HF", "what": "Protolysis in the gas: the NH2 of NH3 takes the place of F on Ti, and that leaves with its H.", "about": "One reaction of two uncharged molecules in the gas. The first is a precursor for atomic layer or chemical vapour deposition, a fragment of one or the product of its earlier exchanges, and the other a co-reactant, etchant, by-product or radical that it may meet. Such reactions run where doses overlap, and are only analogues of those on a surface. The reaction was listed by rule, so the same pair may react faster in another way, and its molecules may never have been made. Each is taken as a monomer, though some, such as BH3 and many of Al's, dimerise. Formulas show which atoms are joined, and no multiple bonds.", "method": {"program": "PySCF 2.15.1, in Gaussian basis sets with density fitting. Elements beyond Kr have scalar-relativistic core potentials, and lighter ones no relativity.", "search": "The learned potential OrbMol-v2 searched each molecule's shapes, conformers and spins. It sought the path from random guesses with the bonds half made, and by drawing the free molecules together, and followed each saddle down on both sides. Isomers of one complex are taken to interconvert freely.", "structures": "The lowest few forms of each molecule and the lowest path's saddles were relaxed in ωB97X-D3(BJ), in def2-TZVP with def2-SVP on C and H. So were that path's intermediates, and the reactants' complex and the deepest one where the potential binds them by over 34 kJ/mol, in one whole spin. That functional also gave the harmonic vibrations (by finite differences), the dipoles, the Mayer bond orders and the Hirshfeld charges, whose free atoms are spherical, spin-restricted Hartree–Fock ones.", "energies": "Single points on those structures in def2-TZVPD, with no counterpoise correction. ωB97M-V is the main method, and each molecule has the spin that is lowest in it. Open shells are unrestricted, and so is a singlet saddle, pair's complex or molecule with a partly filled d shell, where ωB97X-D3(BJ) finds that lower. Those states were tested for stability only in that functional, from which the others start. The d⁰ molecules of Cr, Ru and Os were tested too, unless a doubt says otherwise, but are taken as open shells only where all four functionals prefer that by 8 kJ/mol or more, since exact exchange favours it. Other singlet molecules are restricted and untested. r²SCAN has no exact exchange, and usually puts barriers too low. Spin–orbit coupling is left out, but for the levels of free O, OH and halogen atoms, which are from separate first-order PBE0 runs in our DFT code.", "CCSD(T)": "On restricted Hartree–Fock orbitals with a frozen core, in def2-TZVPP, plus MP2's change on going to def2-QZVPP. It isn't extrapolated to a complete basis. Transition metals' outer s and p shells, and the d shells of Ga to Br and In to I, are correlated in these valence bases with no counterpoise correction, which overbinds their saddles and complexes (by up to 26 kJ/mol, or 39%, in a few tests in MP2).", "thermal_terms": "Ideal gases at 1 bar, of rigid rotors with unscaled harmonic vibrations, each in one conformer. The entropy of modes under about 100 cm⁻¹ is damped by Grimme's formula. All the methods share these terms.", "rates": "Transition-state theory from the free reactants over each saddle, with Eckart's tunnelling. That is in series with their meeting, as hard spheres 5 Å across, and with the products' parting, by detailed balance with such a meeting (or for a single product, with its falling apart at kT/h). They're forward rates, in the limit of high pressure, with any complex in a steady state. An error of 10 kJ/mol changes one eightfold at 300 °C. The shared entropies' error can be tenfold too, and isn't in the spread."}, "known_errors": ["Against measurements on small molecules, ωB97M-V missed three of our five marks. Its reaction enthalpies are off by 7 kJ/mol on average (8%) in 27 cases with no transition metal, which passed, and by 20 (24%) in 14 with one, which missed. Its 16 rates of abstraction are off threefold on average, which passed. Its 12 other rates are off twentyfold, and their changes between like cases by 106%, which missed. The worst are its only two of transition metals: Ti(NMe2)4 with NH3 is ten million times too slow, for no known reason, and Fe(CO)4 with H2, which changes spin, 20,000 times too fast. Its 20 activation energies are off by 7 kJ/mol (42%), which missed. In that order CCSD(T), which lacks that Ti case, is off by 6%, 16%, elevenfold, eightfold and 21%. Four more cases have no calculated rate. Nearly all the rates are of silanes and germanes, and none is of Mo, W, Ru, Rh or Ir, nor of an exchange between centres, a silylation, an addition to an oxo or a transfer of O.", "In 47 random cases with a rate, most of them small, a separate search from other random starts gave one over ten times higher in 1 (2%), by 300,000 times, and over ten times lower in 2.", "DFT refines only the potential's lowest saddle for a stage, unless that fails. "], "molecules": {"Ti(NH2)3F": {"spin": "singlet", "reacting_bonds": ["Ti–F 1.79 Å, order 0.89"], "dipole_D": 2.22, "symmetry_number": 3}, "NH3": {"spin": "singlet", "reacting_bonds": ["H–N 1.01 Å, order 1.00"], "dipole_D": 1.7, "symmetry_number": 3}, "Ti(NH2)4": {"spin": "singlet", "reacting_bonds": ["Ti–N 1.89 Å, order 1.06"], "dipole_D": 0.0, "symmetry_number": 2}, "HF": {"spin": "singlet", "reacting_bonds": ["H–F 0.93 Å, order 0.97"], "dipole_D": 1.9, "symmetry_number": 1}}, "reaction_enthalpy_at_298_K_kJ_mol": {"ωB97M-V": 117.4, "PW6B95-D3(BJ)": 119.1, "PBE0-D3(BJ)": 116.3, "r²SCAN-D4": 124.7, "CCSD(T)": 108.2, "range": "16.5 kJ/mol, 14% of their mean size", "signs": "agree"}, "of_which_zero_point_kJ_mol": -8.1, "reaction_entropy_at_298_K_J_mol_K": 0.7, "ωB97M-V_reaction_free_energy_at_1_bar_kJ_mol": {"100 °C": 117.2, "200 °C": 116.8, "300 °C": 116.1, "400 °C": 115.3}, "paths": [{"whole_spin": "singlet", "tries": 200, "path": "The lowest found. A lower one may exist.", "stages": [{"saddle_between": "the reactants' complex and the products' complex, by descents on the potential, whose saddle is like this one", "imaginary_mode_cm-1": "140i", "enthalpy_over_the_free_reactants_at_298_K_kJ_mol": {"ωB97M-V": 70.9, "PW6B95-D3(BJ)": 73.3, "PBE0-D3(BJ)": 66.1, "r²SCAN-D4": 66.2, "CCSD(T)": 65.3, "range": "8.0 kJ/mol, 12% of their mean size", "signs": "agree"}, "of_which_zero_point_kJ_mol": 0.1, "entropy_at_298_K_J_mol_K": -153.6, "parting": ["Ti–F 2.52 Å, order 0.25", "H–N 1.43 Å, order 0.29"], "forming": ["Ti–N 2.01 Å, order 0.80", "H–F 1.05 Å, order 0.64"], "charge_on_the_first_reactants_atoms_e": -0.05, "structure_Å": "Ti 0.00 0.00 0.00; F 1.00 -1.88 -1.34; N -1.43 -1.22 -0.01; H -2.39 -1.04 0.27; H -1.28 -2.20 -0.22; N -0.69 1.59 0.71; H -1.06 1.68 1.65; H -0.75 2.48 0.23; N 1.52 -0.40 1.04; H 1.99 -1.29 0.94; H 1.90 0.14 1.80; N 0.55 0.43 -1.88; H 1.35 1.04 -2.05; H 0.91 -0.95 -1.82; H -0.15 0.62 -2.59"}], "lowest_complexes_found": [{"what": "the reactants' complex", "enthalpy_over_the_free_reactants_at_298_K_kJ_mol": {"ωB97M-V": -37.1, "PW6B95-D3(BJ)": -33.7, "PBE0-D3(BJ)": -33.6, "r²SCAN-D4": -36.2, "range": "3.5 kJ/mol, 10% of their mean size", "signs": "agree"}, "entropy_at_298_K_J_mol_K": -137.1, "parting": ["Ti–F 1.81 Å, order 0.84", "H–N 1.01 Å, order 0.97"], "forming": ["Ti–N 2.36 Å, order 0.27", "H–F 2.74 Å, order 0.00"], "charge_on_the_first_reactants_atoms_e": -0.24}]}], "rates": {"°C": [100, 200, 300, 400], "log10_rate_constant_cm3_per_molecule_and_s": {"ωB97M-V": [-25.7, -22.4, -20.7, -19.5], "PW6B95-D3(BJ)": [-25.9, -22.6, -20.9, -19.7], "PBE0-D3(BJ)": [-25.5, -22.1, -20.3, -19.2], "r²SCAN-D4": [-26.7, -22.9, -20.6, -19.3], "CCSD(T)": [-24.4, -21.6, -20.1, -19.1], "range": [2.3, 1.3, 0.8, 0.6]}, "ωB97M-V_log10_chance_per_collision": [-16.5, -13.2, -11.5, -10.4], "ωB97M-V_limited_at_300_°C_by": "a saddle", "ωB97M-V_tunnelling_factor_at_the_highest_saddle": [1.0, 1.0, 1.0, 1.0]}, "run_times": ["search over shapes, conformers and spins, with the learned potential OrbMol-v2, 4 runs (2 to 13 atoms): 12 to 45 s each on 4 vCPUs (AMD EPYC, Intel Xeon).", "ωB97X-D3(BJ) relaxations and vibrations, and single points in four functionals, in PySCF, 2 runs (11 to 13 atoms): 472 to 834 s each on 8 vCPUs (AMD EPYC, Intel Xeon).", "ωB97X-D3(BJ) relaxations and vibrations, and single points in four functionals, in PySCF, 2 runs (2 to 4 atoms): 10 to 16 s each on 4 vCPUs (AMD EPYC).", "search for a reaction's path, with the learned potential OrbMol-v2, 2 runs (15 atoms): 403 to 634 s each on 16 vCPUs (AMD EPYC).", "ωB97X-D3(BJ) saddle search and vibrations, and single points in four functionals, in PySCF (15 atoms): 1,159 s on 8 vCPUs (AMD EPYC).", "ωB97X-D3(BJ) relaxation of a complex, its vibrations, and single points in four functionals, in PySCF (15 atoms): 644 s on 8 vCPUs (AMD EPYC).", "CCSD(T) in a triple-zeta basis, and MP2 in that and a quadruple-zeta one, in PySCF, 3 runs (11 to 15 atoms): 622 to 1,518 s each on 16 vCPUs (AMD EPYC, Intel Xeon).", "CCSD(T) in a triple-zeta basis, and MP2 in that and a quadruple-zeta one, in PySCF, 2 runs (2 to 4 atoms): 4 to 8 s each on 4 vCPUs (AMD EPYC)."]}